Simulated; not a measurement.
{"material": "Imma BaAg₂(011) on I-42m Zr₃GeO₈(101)", "family": "metals on semiconductors and insulators", "design": {"substrate": "Zr3GeO8", "film": "BaAg2", "fit": 1}, "method": "One abrupt interface between two stoichiometric slabs in vacuum, at 0 K, with the film strained to the substrate. Indices are on the axes of each space group's standard setting. Each crystal was relaxed beforehand in r²SCAN+rVV10 in VASP. The learned potential PET-MAD ranked its faces and endings, and with D3 chose the arrangement, and but for magnetic metals and some other magnets set the film's thinning and inner displacements and each slab's far face, which DFT holds as they are. r²SCAN+rVV10 in our DFT code (PAW, 480 eV, dipole correction) relaxed up to 6 Å on each side of the interface, and the same atoms of each slab alone, for up to three pairs of endings. The values are those of the pair with the highest work of separation less the cost of its two cuts, which is the potential's less what the bare slabs gain in DFT. Band edges are those of the unstrained bulk crystals in HSE06, plus any spin–orbit shift from r²SCAN in VASP, lined up by the atoms' potentials in each slab's middle, and followed to the interface along any field there.", "check_against_measurements": {"summary": "The barriers were compared with published measurements on 249 pairs, whatever face was measured and with a pair's two barriers related by its measured gap, and were 0.45 eV off for electrons and 0.53 for holes (root mean square), with the largest misses on wide gaps. Their differences between two substrates under one metal beat predicting none, though for electrons only narrowly without the gaps of over 5 eV, but those between two metals on one substrate didn't: they were 0.44 eV off against 0.38, though 70% of those measured at 0.2 eV or more had the right sign. The works were compared with those of 62 pairs, mostly from liquid drops on ceramics or glass and then raised by 28% (the median by which the solid metals' calculated surface energies exceed their liquids' measured surface tensions), and were 0.76 J/m² too high on average, most of all on nitrides, SiC and diamond, and their differences were worse than predicting none (1.04 against 0.54 J/m²). The dipole is unchecked. Where two metals' barriers were calculated to differ by 0.65 eV or more, the measured difference was typically a third of that, so a ranking of metals is the calculation's, and may not hold in real contacts. The 25 electron barriers that were calculated at 0.6 eV or less, with 1.5 eV or more for holes, were 0.5 eV too low on average. About a fifth of the library was added after this comparison: most of its magnets, ordered alloys and semimetals, every crystal of over 24 atoms, and those with Pr, Nd or a noble gas. Eleven electron barriers with those metals, seven of them Cr's, were then 0.77 eV off, or 0.43 without Cr on BN, which was 2.2 eV too low. Three more were stopped unfinished.", "properties": {"electron barrier": {"bar": "missed, with an error in a change of substrate of 0.63 eV, against a bar of 0.40 and 1.31 for predicting no change", "least_change_taken_as_resolved": "0.65 eV"}, "hole barrier": {"bar": "missed, with an error in a change of substrate of 0.80 eV, against a bar of 0.40 and 1.71 for predicting no change", "least_change_taken_as_resolved": "0.8 eV"}}, "failed": {"a barrier's change between two metals on one substrate": "an error of 0.44 eV, against a bar of 0.40 and 0.38 for predicting no change", "work of separation": "an error in a change of 1.04 J/m², against a bar of 0.45 and 0.54 for predicting no change"}}, "known_limit": "Against measurements of liquid metals on crystals with a gap, this method's works of separation did worse than predicting no change. They are those of ideal, clean faces, and can be many times the measured ones, above all on diamond, SiC and nitrides. Our DFT code often warns that a k-mesh, which is shifted off Γ, lacks the crystal's symmetry. For 107 bulk crystals with that warning, the HSE06 gaps were within 0.1 eV of VASP's. Its effect on the slabs is untested.", "warnings": ["Nothing tests how far the two crystals would react in time, or whether this interface could be grown. Other faces, endings or oxygen contents can give very different values."], "substrate": {"formula": "Zr3GeO8", "space_group": "I-42m", "lattice_lengths_A": [5.009, 5.009, 10.454], "face": "(101)", "cells_in_the_ending": 1, "outer_planes_before_relaxing": "ZrO, O₂ at 0.8 Å, Ge at 1.4 Å, O₂ at 2.0 Å", "on_the_relaxed_bare_face": "each element's outermost atom lies at a depth of 0.0 Å for O, 0.6 Å for Zr and 1.2 Å for Ge", "hse06_gap_eV": 5.72, "r2scan_rvv10_gap_without_spin_orbit_coupling_eV": 4.58, "spin_orbit_coupling_included": true, "bare_ionisation_energy_eV": 7.28, "bare_electron_affinity_eV": 1.57}, "film": {"formula": "BaAg2", "space_group": "Imma", "lattice_lengths_A": [4.95, 7.989, 8.359], "face": "(011)", "cells_in_the_ending": 1, "outer_planes_before_relaxing": "BaAg, Ag at 1.1 Å, Ag at 2.3 Å", "on_the_relaxed_bare_face": "each element's outermost atom lies at a depth of 0.0 Å for Ba and 0.4 Å for Ag", "note": "The lattice lengths are the unstrained crystal's, and the bare levels the strained film's.", "bare_work_function_eV": 2.31}, "fit": "1 cell of BaAg₂(011) on 1 of Zr₃GeO₈(101), with [100] along [010], in 29.0 Å² and 60 atoms; the film is strained by +1.2% and +0.3% in the plane and −0.7% along its normal", "values": {"electron_barrier_eV": 1.27, "hole_barrier_eV": 4.45, "work_of_separation_J_per_m2": 1.7, "shortest_distance_across_A": 2.55, "interface_dipole_eV": -0.52}, "standard_errors": {}, "definitions": {"electron_barrier_eV": "The substrate's conduction edge less the Fermi level.", "hole_barrier_eV": "The Fermi level less the substrate's valence edge.", "work_of_separation_J_per_m2": "The energy to part the interface into two relaxed slabs, with the film still strained.", "shortest_distance_across_A": "The shortest distance between an atom of the substrate and one of the film.", "interface_dipole_eV": "How far joining raises the film's levels against the substrate's, from where a common vacuum level puts them."}, "search": ["the learned potential PET-MAD, with D3's dispersion, relaxed 48 placings of 3 pairs of endings, and has a work of separation of 1.94 J/m² for this one", "Zr₃GeO₈ ends, before relaxing and in one cell of its face, in ZrO, O₂ at 0.8 Å, Ge at 1.4 Å, O₂ at 2.0 Å", "BaAg₂ ends, before relaxing and in one cell of its face, in BaAg, Ag at 1.1 Å, Ag at 2.3 Å"], "other_endings": ["in the same DFT with Zr₃GeO₈ ending in ZrO, O at 0.3 Å, ZrO at 1.2 Å, O₂ at 1.8 Å, which ranks 0.12 J/m² behind: electron barrier 1.32 eV, hole barrier 4.40 eV, dipole −0.74 eV and work of separation 1.58 J/m², with a bare ionisation energy of 7.44 eV for Zr₃GeO₈ and Ba–O nearest across (its joined cell's furthest atom, of O, moved 0.39 Å)", "in the same DFT with Zr₃GeO₈ ending in O, ZrO at 0.6 Å, ZrO at 1.5 Å, O at 1.8 Å (the cut goes through a plane of O₂, and leaves it partly filled, with O), which ranks 0.26 J/m² behind: electron barrier 1.33 eV, hole barrier 4.38 eV, dipole −0.71 eV and work of separation 1.62 J/m², with a bare ionisation energy of 7.40 eV for Zr₃GeO₈ and Ag–O nearest across (its joined cell's furthest atom, of O, moved 0.48 Å)"], "bonding": "shortest distance across 2.55 Å (Ag–O, the film's atom first); contacts within 1.17 times their covalent radii and 0.7 Å of both atoms' shortest: Ba–O 10.3 per nm² at 2.59–2.83 Å, Ag–Zr 3.4 per nm² at 2.99 Å", "structure": {"cell_A": [[5.009, 0.0, 0.0], [2.504, 5.796, 0.0], [0.0, 0.0, 43.2]], "symbols": "O Zr O O Zr O O Ge O O Zr O O Zr O O Zr O O Ge O O Zr O O Zr O O Zr O O Ge O O Zr O O Zr O O Zr O O Ge O O Zr O Ba Ag Ag Ag Ag Ba Ba Ag Ag Ag Ag Ba", "substrate_atoms": 48, "positions_from_the_learned_potential_A": [[1.46, 1.52, 7.43], [5.3, 3.01, 8.1], [5.96, 4.84, 7.77], [3.69, 4.41, 8.77], [2.46, 0.46, 8.8], [4.07, 1.76, 9.26], [1.43, 2.84, 9.72], [2.61, 4.14, 10.12], [6.49, 5.36, 10.68], [1.53, 0.38, 10.69], [5.0, 1.65, 11.2], [3.62, 3.61, 11.45], [5.97, 3.16, 12.23], [5.02, 5.1, 12.36], [3.49, 1.23, 12.51], [1.07, 0.77, 13.23], [2.5, 2.74, 13.47], [4.02, 4.03, 13.95], [6.44, 4.87, 14.04], [5.01, 0.39, 14.6], [3.94, 1.69, 15.16], [1.52, 2.54, 15.26], [5.01, 3.82, 15.73], [1.07, 0.0, 15.97], [5.99, 5.34, 16.69], [2.5, 1.47, 16.86], [3.49, 3.39, 17.03], [6.08, 2.93, 17.75], [2.5, 4.91, 17.99], [1.52, 0.39, 18.47], [3.94, 1.24, 18.56], [5.01, 2.55, 19.12], [3.98, 3.87, 19.73], [6.56, 4.73, 19.84], [2.5, 0.21, 20.21], [1.09, 2.14, 20.48], [3.51, 1.72, 21.25], [2.52, 3.64, 21.38], [3.58, 5.52, 21.62], [6.17, 5.08, 22.38], [5.01, 1.2, 22.48], [1.52, 2.48, 22.91], [3.83, 3.52, 23.31], [5.15, 4.64, 23.76], [1.8, 0.26, 24.46], [4.25, 1.21, 24.37], [2.56, 2.23, 24.62], [6.26, 3.98, 24.98], [2.41, 1.63, 35.77], [4.91, 3.94, 35.34], [2.41, 5.02, 34.73], [4.92, 1.77, 33.43], [2.41, 2.82, 32.47], [4.91, 5.16, 32.34], [4.91, 1.87, 30.04], [2.4, 4.21, 29.89], [4.94, 5.34, 28.93], [2.47, 2.18, 27.68], [4.94, 3.18, 26.98], [2.52, 5.64, 26.45]], "relaxed_positions_A": [[1.46, 1.52, 7.43], [5.3, 3.01, 8.1], [5.96, 4.84, 7.77], [3.69, 4.41, 8.77], [2.46, 0.46, 8.8], [4.07, 1.76, 9.26], [1.43, 2.84, 9.72], [2.61, 4.14, 10.12], [6.49, 5.36, 10.68], [1.53, 0.38, 10.69], [5.0, 1.65, 11.2], [3.62, 3.61, 11.45], [5.97, 3.16, 12.23], [5.02, 5.1, 12.36], [3.49, 1.23, 12.51], [1.07, 0.77, 13.23], [2.5, 2.74, 13.47], [4.02, 4.03, 13.95], [6.44, 4.87, 14.04], [5.01, 0.39, 14.6], [3.94, 1.69, 15.16], [1.52, 2.54, 15.26], [5.01, 3.82, 15.73], [1.07, 0.0, 15.97], [5.99, 5.34, 16.69], [2.5, 1.47, 16.86], [3.49, 3.39, 17.03], [6.08, 2.93, 17.75], [2.5, 4.91, 17.99], [1.52, 0.39, 18.47], [3.94, 1.24, 18.56], [5.01, 2.55, 19.12], [3.95, 3.85, 19.69], [6.54, 4.73, 19.79], [2.49, 0.22, 20.26], [1.12, 2.15, 20.42], [3.53, 1.72, 21.25], [2.5, 3.63, 21.38], [3.52, 5.53, 21.58], [6.09, 5.08, 22.31], [4.98, 1.19, 22.56], [1.48, 2.49, 22.88], [3.81, 3.5, 23.27], [5.09, 4.67, 23.73], [1.67, 0.27, 24.34], [4.15, 1.17, 24.38], [2.49, 2.24, 24.63], [6.2, 4.02, 24.93], [2.38, 1.7, 35.77], [4.88, 4.01, 35.35], [2.38, 5.1, 34.74], [4.88, 1.85, 33.44], [2.38, 2.9, 32.47], [4.88, 5.24, 32.34], [4.9, 1.94, 30.02], [2.39, 4.28, 29.91], [4.9, 5.35, 28.93], [2.42, 2.16, 27.62], [4.9, 3.19, 26.96], [2.44, 5.62, 26.53]], "largest_force_eV_per_A": 0.077}, "run_times": ["structure search with the learned potential PET-MAD and D3 (60 atoms): 213 s on 16 vCPUs (AMD EPYC).", "r²SCAN+rVV10 potentials and edges of a bulk crystal in our DFT code (12 atoms): 9 s on 16 vCPUs (Intel Xeon).", "HSE06 band edges of a bulk crystal in our DFT code (12 atoms): 13 s on 16 vCPUs (AMD EPYC).", "r²SCAN+rVV10 relaxation of a slab in our DFT code, 6 runs (48 to 60 atoms): 53 to 289 s each on 16 vCPUs (Intel Xeon).", "r²SCAN+rVV10 single point of a slab in our DFT code, 6 runs (48 to 60 atoms): 52 to 207 s each on 16 vCPUs (Intel Xeon).", "r²SCAN+rVV10 relaxation of a slab in our DFT code (12 atoms): 29 s on 16 vCPUs (Intel Xeon).", "r²SCAN+rVV10 single point of a slab in our DFT code (12 atoms): 64 s on 16 vCPUs (Intel Xeon)."]}